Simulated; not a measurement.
{"reaction": "Zn(CH3)2 + H → Zn(CH2)(CH3) + H2", "what": "Abstraction in the gas: H takes H from C.", "about": "One reaction of two uncharged molecules in the gas. The first is a precursor for atomic layer or chemical vapour deposition, a fragment of one or the product of its earlier exchanges, and the other a co-reactant, etchant, by-product or radical that it may meet. Such reactions run where doses overlap, and are only analogues of those on a surface. The reaction was listed by rule, so the same pair may react faster in another way, and its molecules may never have been made. Each is taken as a monomer, though some, such as BH3 and many of Al's, dimerise. Formulas show which atoms are joined, and no multiple bonds.", "method": {"program": "PySCF 2.15.1, in Gaussian basis sets with density fitting. Elements beyond Kr have scalar-relativistic core potentials, and lighter ones no relativity.", "search": "The learned potential OrbMol-v2 searched each molecule's shapes, conformers and spins. It sought the path from random guesses with the bonds half made, and by drawing the free molecules together, and followed each saddle down on both sides. Isomers of one complex are taken to interconvert freely.", "structures": "The lowest few forms of each molecule and the lowest path's saddles were relaxed in ωB97X-D3(BJ), in def2-TZVP with def2-SVP on C and H. So were that path's intermediates, and the reactants' complex and the deepest one where the potential binds them by over 34 kJ/mol, in one whole spin. That functional also gave the harmonic vibrations (by finite differences), the dipoles, the Mayer bond orders and the Hirshfeld charges, whose free atoms are spherical, spin-restricted Hartree–Fock ones.", "energies": "Single points on those structures in def2-TZVPD, with no counterpoise correction. ωB97M-V is the main method, and each molecule has the spin that is lowest in it. Open shells are unrestricted, and so is a singlet saddle, pair's complex or molecule with a partly filled d shell, where ωB97X-D3(BJ) finds that lower. Those states were tested for stability only in that functional, from which the others start. The d⁰ molecules of Cr, Ru and Os were tested too, unless a doubt says otherwise, but are taken as open shells only where all four functionals prefer that by 8 kJ/mol or more, since exact exchange favours it. Other singlet molecules are restricted and untested. r²SCAN has no exact exchange, and usually puts barriers too low. Spin–orbit coupling is left out, but for the levels of free O, OH and halogen atoms, which are from separate first-order PBE0 runs in our DFT code.", "CCSD(T)": "On restricted Hartree–Fock orbitals with a frozen core, in def2-TZVPP, plus MP2's change on going to def2-QZVPP. It isn't extrapolated to a complete basis. Transition metals' outer s and p shells, and the d shells of Ga to Br and In to I, are correlated in these valence bases with no counterpoise correction, which overbinds their saddles and complexes (by up to 26 kJ/mol, or 39%, in a few tests in MP2).", "thermal_terms": "Ideal gases at 1 bar, of rigid rotors with unscaled harmonic vibrations, each in one conformer. The entropy of modes under about 100 cm⁻¹ is damped by Grimme's formula. All the methods share these terms.", "rates": "Transition-state theory from the free reactants over each saddle, with Eckart's tunnelling. That is in series with their meeting, as hard spheres 5 Å across, and with the products' parting, by detailed balance with such a meeting (or for a single product, with its falling apart at kT/h). They're forward rates, in the limit of high pressure, with any complex in a steady state. An error of 10 kJ/mol changes one eightfold at 300 °C. The shared entropies' error can be tenfold too, and isn't in the spread."}, "known_errors": ["Against measurements on small molecules, ωB97M-V missed three of our five marks. Its reaction enthalpies are off by 7 kJ/mol on average (8%) in 27 cases with no transition metal, which passed, and by 20 (24%) in 14 with one, which missed. Its 16 rates of abstraction are off threefold on average, which passed. Its 12 other rates are off twentyfold, and their changes between like cases by 106%, which missed. The worst are its only two of transition metals: Ti(NMe2)4 with NH3 is ten million times too slow, for no known reason, and Fe(CO)4 with H2, which changes spin, 20,000 times too fast. Its 20 activation energies are off by 7 kJ/mol (42%), which missed. In that order CCSD(T), which lacks that Ti case, is off by 6%, 16%, elevenfold, eightfold and 21%. Four more cases have no calculated rate. Nearly all the rates are of silanes and germanes, and none is of Mo, W, Ru, Rh or Ir, nor of an exchange between centres, a silylation, an addition to an oxo or a transfer of O.", "In 47 random cases with a rate, most of them small, a separate search from other random starts gave one over ten times higher in 1 (2%), by 300,000 times, and over ten times lower in 2.", "DFT refines only the potential's lowest saddle for a stage, unless that fails. "], "molecules": {"Zn(CH3)2": {"spin": "singlet", "reacting_bonds": ["C–H 1.10 Å, order 0.96"], "charges_e": ["Zn +0.48", "C -0.32"], "dipole_D": 0.0, "symmetry_number": 6}, "H": {"spin": "doublet", "dipole_D": 0.0, "symmetry_number": 1}, "Zn(CH2)(CH3)": {"spin": "doublet", "charges_e": ["Zn +0.46"], "dipole_D": 0.07, "symmetry_number": 2}, "H2": {"spin": "singlet", "reacting_bonds": ["H–H 0.76 Å, order 1.00"], "dipole_D": 0.0, "symmetry_number": 2}}, "reaction_enthalpy_at_298_K_kJ_mol": {"ωB97M-V": -11.9, "PW6B95-D3(BJ)": -12.3, "PBE0-D3(BJ)": -7.6, "r²SCAN-D4": -27.7, "CCSD(T)": -15.5, "range": "20.1 kJ/mol, 134% of their mean size", "signs": "agree"}, "of_which_zero_point_kJ_mol": -8.0, "reaction_entropy_at_298_K_J_mol_K": 23.7, "ωB97M-V_reaction_free_energy_at_1_bar_kJ_mol": {"100 °C": -20.8, "200 °C": -23.4, "300 °C": -26.1, "400 °C": -28.9}, "paths": [{"whole_spin": "doublet", "tries": 312, "path": "The lowest found. A lower one may exist.", "stages": [{"saddle_between": "the reactants' complex and the products' complex, by descents in DFT", "imaginary_mode_cm-1": "1384i", "enthalpy_over_the_free_reactants_at_298_K_kJ_mol": {"ωB97M-V": 33.6, "PW6B95-D3(BJ)": 25.2, "PBE0-D3(BJ)": 21.4, "r²SCAN-D4": 5.1, "CCSD(T)": 33.1, "range": "28.5 kJ/mol, 120% of their mean size", "signs": "agree"}, "of_which_zero_point_kJ_mol": -5.1, "entropy_at_298_K_J_mol_K": -86.5, "parting": ["C–H 1.37 Å, order 0.47"], "forming": ["H–H 0.94 Å, order 0.50"], "charge_on_the_first_reactants_atoms_e": 0.04, "spin_on_them": 0.59, "structure_Å": "Zn 0.00 0.00 0.00; C 1.92 -0.25 -0.07; H 2.39 0.44 -0.79; H 2.39 -0.07 0.91; H 2.18 -1.28 -0.38; C -1.92 0.25 0.04; H -2.31 1.20 0.43; H -2.31 0.35 -1.27; H -2.55 -0.58 0.37; H -2.69 0.43 -2.12"}], "lowest_complexes_found": [{"what": "the reactants' complex", "enthalpy_over_the_free_reactants_at_298_K_kJ_mol": {"ωB97M-V": -31.8, "PW6B95-D3(BJ)": -33.2, "PBE0-D3(BJ)": -30.7, "r²SCAN-D4": -51.2, "range": "20.5 kJ/mol, 56% of their mean size", "signs": "agree"}, "entropy_at_298_K_J_mol_K": -62.0, "parting": ["C–H 1.09 Å, order 0.97"], "forming": ["H–H 3.09 Å, order 0.00"], "other_bonds_between_the_two": ["Zn–H 1.55 Å, order 0.93"], "charge_on_the_first_reactants_atoms_e": 0.19, "spin_on_them": 0.98}]}], "rates": {"°C": [100, 200, 300, 400], "log10_rate_constant_cm3_per_molecule_and_s": {"ωB97M-V": [-15.0, -14.1, -13.4, -12.9], "PW6B95-D3(BJ)": [-13.9, -13.2, -12.7, -12.3], "PBE0-D3(BJ)": [-13.4, -12.8, -12.3, -12.0], "r²SCAN-D4": [-11.2, -11.0, -10.9, -10.7], "CCSD(T)": [-15.0, -14.1, -13.4, -12.9], "range": [3.8, 3.1, 2.5, 2.2]}, "ωB97M-V_log10_chance_per_collision": [-6.4, -5.5, -4.9, -4.4], "ωB97M-V_limited_at_300_°C_by": "a saddle", "ωB97M-V_tunnelling_factor_at_the_highest_saddle": [3.9, 2.3, 1.7, 1.5]}, "run_times": ["search over shapes, conformers and spins, with the learned potential OrbMol-v2, 3 runs (2 to 9 atoms): 12 to 22 s each on 4 vCPUs (AMD EPYC, Intel Xeon).", "ωB97X-D3(BJ) relaxations and vibrations, and single points in four functionals, in PySCF, 4 runs (1 to 9 atoms): 3 to 205 s each on 4 vCPUs (AMD EPYC).", "search for a reaction's path, with the learned potential OrbMol-v2, 2 runs (10 atoms): 134 to 250 s each on 16 vCPUs (AMD EPYC).", "ωB97X-D3(BJ) saddle search and vibrations, and single points in four functionals, in PySCF (10 atoms): 503 s on 4 vCPUs (AMD EPYC).", "ωB97X-D3(BJ) relaxation of a complex, its vibrations, and single points in four functionals, in PySCF (10 atoms): 260 s on 4 vCPUs (AMD EPYC).", "CCSD(T) in a triple-zeta basis, and MP2 in that and a quadruple-zeta one, in PySCF (10 atoms): 859 s on 16 vCPUs (AMD EPYC).", "CCSD(T) in a triple-zeta basis, and MP2 in that and a quadruple-zeta one, in PySCF, 2 runs (8 to 9 atoms): 268 to 560 s each on 8 vCPUs (AMD EPYC, Intel Xeon).", "CCSD(T) in a triple-zeta basis, and MP2 in that and a quadruple-zeta one, in PySCF, 2 runs (1 to 2 atoms): 2 to 4 s each on 4 vCPUs (AMD EPYC)."]}